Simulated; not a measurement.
{"material": "P2₁2₁2₁ KAs(010) on R3m InGaZnO₄(11-20)", "family": "junctions of semiconductors and insulators", "design": {"substrate": "InGaZnO4", "film": "KAs", "fit": 1}, "method": "One abrupt interface between two stoichiometric slabs in vacuum, at 0 K, with the film strained to the substrate. Indices are on the axes of each space group's standard setting. Each crystal was relaxed beforehand in r²SCAN+rVV10 in VASP. The learned potential PET-MAD ranked its faces and endings, and with D3 chose the arrangement, and but for magnetic metals and some other magnets set the film's thinning and inner displacements and each slab's far face, which DFT holds as they are. r²SCAN+rVV10 in our DFT code (PAW, 480 eV, dipole correction) relaxed up to 6 Å on each side of the interface, and the same atoms of each slab alone, for up to three pairs of endings. The values are those of the pair with the highest work of separation less the cost of its two cuts, which is the potential's less what the bare slabs gain in DFT. Band edges are those of the unstrained bulk crystals in HSE06, plus any spin–orbit shift from r²SCAN in VASP, lined up by the atoms' potentials in each slab's middle, and followed to the interface along any field there.", "check_against_measurements": {"summary": "The valence offsets were compared with published measurements on 103 pairs, whatever face was measured, and the conduction offsets on 40, many of them derived from measured gaps. They were 0.91 and 0.93 eV off (root mean square). Half of the valence offsets were within 0.38 eV, but 19 missed by over 1 eV, and the worst by 3.9 eV. Sorted afterwards, those with a face that is said to be made neutral by a partly filled plane, or with a warning of a field, did no better than predicting no change, and those with a gap of over 6 eV were about 1.2 eV off. The work and the dipole are unchecked. About a fifth of the library was added after this comparison: most of its magnets, ordered alloys and semimetals, every crystal of over 24 atoms, and those with Pr, Nd or a noble gas.", "properties": {"valence offset": {"bar": "missed, with a mean error in a change of 0.92 eV, against a bar of 0.35 and 1.76 for predicting no change", "least_change_taken_as_resolved": "0.95 eV"}, "conduction offset": {"bar": "missed, with a mean error in a change of 0.70 eV, against a bar of 0.35 and 1.42 for predicting no change", "least_change_taken_as_resolved": "0.95 eV"}}}, "known_limit": "Our DFT code often warns that a k-mesh, which is shifted off Γ, lacks the crystal's symmetry. For 107 bulk crystals with that warning, the HSE06 gaps were within 0.1 eV of VASP's. Its effect on the slabs is untested.", "warnings": ["InGaZnO₄ is a small ordered cell, which stands for a crystal whose mixed atoms are usually disordered. Its gap and band edges may differ from a random one's by a few tenths of an eV.", "Nothing tests how far the two crystals would react in time, or whether this interface could be grown. Other faces, endings or oxygen contents can give very different values."], "caution": "Some of these results are doubtful; see the notes after them.", "substrate": {"formula": "InGaZnO4", "space_group": "R3m", "lattice_lengths_A": [3.31, 3.31, 25.721], "face": "(11-20)", "cells_in_the_ending": 1, "outer_planes_before_relaxing": "InGaZnO₄, InGaZnO₄ at 1.7 Å", "on_the_relaxed_bare_face": "each element's outermost atom lies at a depth of 0.0 Å for O, 0.3 Å for In, 0.3 Å for Ga and 0.4 Å for Zn", "hse06_gap_eV": 2.99, "r2scan_rvv10_gap_without_spin_orbit_coupling_eV": 1.71, "spin_orbit_coupling_included": true, "bare_ionisation_energy_eV": 7.15, "bare_electron_affinity_eV": 4.16}, "film": {"formula": "KAs", "space_group": "P2_12_12_1", "lattice_lengths_A": [6.401, 6.633, 11.551], "face": "(010)", "cells_in_the_ending": 1, "outer_planes_before_relaxing": "K, As at 1.1 Å, KAs at 1.8 Å, KAs at 2.9 Å (the cut goes through a plane of K₂As, and leaves it partly filled, with K)", "on_the_relaxed_bare_face": "each element's outermost atom lies at a depth of 0.0 Å for K and 1.0 Å for As", "note": "The lattice lengths are the unstrained crystal's, and the bare levels the strained film's.", "hse06_gap_eV": 1.35, "r2scan_rvv10_gap_without_spin_orbit_coupling_eV": 1.0, "spin_orbit_coupling_included": true, "bare_ionisation_energy_eV": 2.38, "bare_electron_affinity_eV": 1.04}, "fit": "2 cells of KAs(010) on 3 of InGaZnO₄(11-20), with [001] along [4-40-1], in 147.5 Å² and 343 atoms; the film is strained by +0.3% and −0.6% in the plane and +0.2% along its normal", "values": {"valence_offset_eV": 2.93, "conduction_offset_eV": 1.29, "work_of_separation_J_per_m2": 0.58, "shortest_distance_across_A": 2.52, "interface_dipole_eV": -1.83, "alignment": "staggered (type II), with the lower conduction edge in InGaZnO₄ and the higher valence edge in KAs"}, "standard_errors": {"valence_offset_eV": 0.2, "conduction_offset_eV": 0.2, "interface_dipole_eV": 0.2}, "definitions": {"valence_offset_eV": "The film's valence edge less the substrate's.", "conduction_offset_eV": "The film's conduction edge less the substrate's.", "work_of_separation_J_per_m2": "The energy to part the interface into two relaxed slabs, with the film still strained.", "shortest_distance_across_A": "The shortest distance between an atom of the substrate and one of the film.", "interface_dipole_eV": "How far joining raises the film's levels against the substrate's, from where a common vacuum level puts them.", "standard_errors": "Rough allowances for tied endings, a field in a slab, charge in r²SCAN's bands or a semimetal's gap on the k-mesh. They aren't statistical, and leave out the method's own error."}, "search": ["the learned potential PET-MAD, with D3's dispersion, relaxed 32 placings, and has a work of separation of 0.71 J/m² for this one", "InGaZnO₄ ends, before relaxing and in one cell of its face, in InGaZnO₄, InGaZnO₄ at 1.7 Å", "KAs ends, before relaxing and in one cell of its face, in K, As at 1.1 Å, KAs at 1.8 Å, KAs at 2.9 Å (the cut goes through a plane of K₂As, and leaves it partly filled, with K)", "KAs is chiral, and the search may have laid it in either hand"], "other_endings": [], "bonding": "shortest distance across 2.52 Å (K–O, the film's atom first); contacts within 1.17 times their covalent radii and 0.7 Å of both atoms' shortest: K–O 6.1 per nm² at 2.52–2.97 Å, As–Ga 0.7 per nm² at 2.65 Å, As–In 0.7 per nm² at 2.82 Å, K–Zn 0.7 per nm² at 3.11 Å, K–Ga 1.4 per nm² at 3.32–3.54 Å", "structure": {"cell_A": [[7.644, 8.574, 0.0], [-9.555, 8.574, 0.0], [0.0, 0.0, 56.0]], "symbols": "Zn In Ga O O O O Zn In Ga O O O O Zn In Ga O O O O Zn In Ga O O O O Zn In Ga O O O O Zn In Ga O O O O Zn In Ga O O O O Zn In Ga O O O O Zn In Ga O O O O Zn In Ga O O O O Zn In Ga O O O O Zn In Ga O O O O Zn In Ga O O O O Zn In Ga O O O O Zn In Ga O O O O Zn In Ga O O O O Zn In Ga O O O O Zn In Ga O O O O Zn In Ga O O O O Zn In Ga O O O O Zn In Ga O O O O Zn In Ga O O O O Zn In Ga O O O O Zn In Ga O O O O Zn In Ga O O O O Zn In Ga O O O O Zn In Ga O O O O Zn In Ga O O O O Zn In Ga O O O O Zn In Ga O O O O Zn In Ga O O O O Zn In Ga O O O O Zn In Ga O O O O K As K As As K K As As K K As As K K As As K K As As K K As As K K As As K K As As K K As As K K As As K K As As K K As As K K As As K As K K As K As As K K As As K K As As K K As As K K As As K K As As K K As As K K As As K K As As K K As As K K As As K K As As K K As As K As K", "substrate_atoms": 231, "positions_from_the_learned_potential_A": [[2.28, 8.85, 7.18], [-1.89, 12.01, 7.07], [-0.19, 14.59, 7.08], [-2.04, 14.31, 6.95], [-7.63, 7.83, 6.84], [0.07, 12.75, 6.81], [2.22, 10.71, 6.92], [-0.9, 8.57, 8.46], [0.98, 11.62, 8.48], [-4.81, 6.09, 8.56], [-6.7, 6.1, 8.63], [-4.71, 8.07, 8.45], [-2.94, 12.71, 8.8], [-0.91, 10.57, 8.48], [1.93, 8.55, 10.23], [-1.91, 11.54, 10.24], [-0.01, 14.63, 10.24], [-1.91, 14.75, 10.22], [-7.6, 8.07, 10.18], [-0.03, 12.67, 10.21], [1.89, 10.51, 10.21], [-0.96, 8.58, 11.87], [0.96, 11.61, 11.87], [-4.78, 6.06, 11.87], [-6.69, 6.07, 11.87], [-4.78, 8.02, 11.87], [-2.87, 12.68, 11.87], [-0.96, 10.55, 11.87], [1.91, 8.58, 13.52], [-1.91, 11.61, 13.52], [0.0, 14.63, 13.52], [-1.91, 14.65, 13.52], [-7.64, 8.02, 13.52], [0.0, 12.68, 13.52], [1.91, 10.55, 13.52], [-0.96, 8.58, 15.18], [0.96, 11.61, 15.18], [-4.78, 6.06, 15.18], [-6.69, 6.07, 15.18], [-4.78, 8.02, 15.18], [-2.87, 12.68, 15.18], [-0.96, 10.55, 15.18], [1.91, 8.58, 16.83], [-1.91, 11.61, 16.83], [-0.0, 14.63, 16.83], [-1.91, 14.65, 16.83], [-7.64, 8.02, 16.83], [-0.0, 12.68, 16.83], [1.91, 10.55, 16.83], [-0.96, 8.58, 18.49], [0.96, 11.61, 18.49], [-4.78, 6.06, 18.49], [-6.69, 6.07, 18.49], [-4.78, 8.02, 18.49], [-2.87, 12.68, 18.49], [-0.96, 10.55, 18.49], [1.93, 8.57, 20.09], [-1.91, 11.54, 20.09], [0.03, 14.62, 20.15], [-1.88, 14.76, 20.13], [-7.58, 8.06, 20.2], [-0.03, 12.67, 20.17], [1.91, 10.53, 20.15], [-0.86, 8.58, 21.86], [0.99, 11.63, 21.81], [-4.79, 6.06, 21.82], [-6.68, 6.06, 21.81], [-4.67, 8.08, 21.9], [-2.97, 12.71, 21.53], [-0.94, 10.56, 21.86], [2.37, 8.82, 23.06], [-1.93, 12.01, 23.22], [-0.18, 14.58, 23.47], [-2.06, 14.33, 23.36], [-7.52, 7.87, 23.51], [0.03, 12.67, 23.5], [2.12, 10.62, 23.35], [-3.46, 8.85, 7.18], [1.93, 3.44, 7.07], [3.63, 6.02, 7.08], [1.78, 5.73, 6.95], [3.84, 7.83, 6.84], [-5.67, 12.75, 6.81], [-3.51, 10.71, 6.92], [-6.64, 8.57, 8.46], [-4.75, 11.62, 8.48], [-2.9, 14.66, 8.56], [4.77, 6.1, 8.63], [6.76, 8.07, 8.45], [0.88, 4.14, 8.8], [-6.64, 10.57, 8.48], [-3.8, 8.55, 10.23], [1.91, 2.96, 10.24], [3.82, 6.05, 10.24], [1.92, 6.18, 10.22], [3.87, 8.07, 10.18], [-5.77, 12.67, 10.21], [-3.84, 10.51, 10.21], [-6.69, 8.58, 11.87], [-4.78, 11.61, 11.87], [-2.87, 14.63, 11.87], [4.78, 6.07, 11.87], [6.69, 8.02, 11.87], [0.96, 4.11, 11.87], [-6.69, 10.55, 11.87], [-3.82, 8.58, 13.52], [1.91, 3.03, 13.52], [3.82, 6.06, 13.52], [1.91, 6.07, 13.52], [3.82, 8.02, 13.52], [-5.73, 12.68, 13.52], [-3.82, 10.55, 13.52], [-6.69, 8.58, 15.18], [-4.78, 11.61, 15.18], [-2.87, 14.63, 15.18], [4.78, 6.07, 15.18], [6.69, 8.02, 15.18], [0.96, 4.11, 15.18], [-6.69, 10.55, 15.18], [-3.82, 8.58, 16.83], [1.91, 3.03, 16.83], [3.82, 6.06, 16.83], [1.91, 6.07, 16.83], [3.82, 8.02, 16.83], [-5.73, 12.68, 16.83], [-3.82, 10.55, 16.83], [-6.69, 8.58, 18.49], [-4.78, 11.61, 18.49], [-2.87, 14.63, 18.49], [4.78, 6.07, 18.49], [6.69, 8.02, 18.49], [0.96, 4.11, 18.49], [-6.69, 10.55, 18.49], [-3.79, 8.54, 20.09], [1.9, 2.97, 20.09], [3.82, 6.04, 20.09], [1.92, 6.16, 20.14], [3.86, 8.08, 20.2], [-5.77, 12.66, 20.19], [-3.85, 10.5, 20.15], [-6.59, 8.53, 21.84], [-4.75, 11.56, 21.83], [-2.87, 14.66, 21.73], [4.79, 6.13, 21.7], [6.78, 8.09, 21.96], [0.9, 4.14, 21.58], [-6.66, 10.55, 21.88], [-3.34, 8.85, 23.08], [1.97, 3.39, 23.24], [3.62, 5.94, 23.16], [1.77, 5.72, 23.45], [3.82, 7.72, 23.62], [-5.65, 12.72, 23.54], [-3.52, 10.69, 23.46], [-9.19, 8.85, 7.18], [-3.8, 3.44, 7.07], [-2.1, 6.02, 7.08], [-3.95, 5.73, 6.95], [-1.9, 7.83, 6.84], [-1.84, 4.18, 6.81], [0.31, 2.14, 6.92], [4.83, 8.57, 8.46], [-0.93, 3.05, 8.48], [0.92, 6.09, 8.56], [-0.96, 6.1, 8.63], [1.03, 8.07, 8.45], [2.79, 12.71, 8.8], [4.82, 10.57, 8.48], [-1.89, 17.13, 10.23], [3.82, 11.54, 10.24], [-1.92, 6.05, 10.24], [-3.82, 6.18, 10.22], [-1.86, 8.07, 10.18], [-1.95, 4.1, 10.21], [-0.02, 1.94, 10.21], [4.78, 8.58, 11.87], [-0.96, 3.03, 11.87], [0.96, 6.06, 11.87], [-0.96, 6.07, 11.87], [0.96, 8.02, 11.87], [2.87, 12.68, 11.87], [4.78, 10.55, 11.87], [-0.0, 0.01, 13.52], [3.82, 11.61, 13.52], [-1.91, 6.06, 13.52], [-3.82, 6.07, 13.52], [-1.91, 8.02, 13.52], [-1.91, 4.11, 13.52], [0.0, 1.97, 13.52], [4.78, 8.58, 15.18], [-0.96, 3.03, 15.18], [0.96, 6.06, 15.18], [-0.96, 6.07, 15.18], [0.96, 8.02, 15.18], [2.87, 12.68, 15.18], [4.78, 10.55, 15.18], [-0.0, 0.01, 16.83], [3.82, 11.61, 16.83], [-1.91, 6.06, 16.83], [-3.82, 6.07, 16.83], [-1.91, 8.02, 16.83], [-1.91, 4.11, 16.83], [0.0, 1.97, 16.83], [4.78, 8.58, 18.49], [-0.96, 3.03, 18.49], [0.96, 6.06, 18.49], [-0.96, 6.07, 18.49], [0.96, 8.02, 18.49], [2.87, 12.68, 18.49], [4.78, 10.55, 18.49], [-9.51, 8.56, 20.09], [3.83, 11.58, 20.14], [-1.92, 6.06, 20.1], [-3.82, 6.15, 20.16], [-1.87, 8.07, 20.19], [-1.93, 4.1, 20.17], [-0.03, 1.94, 20.2], [4.88, 8.63, 21.8], [-0.96, 3.09, 21.87], [0.92, 6.08, 21.78], [-0.96, 6.11, 21.74], [1.05, 8.03, 21.89], [2.88, 12.69, 21.72], [4.82, 10.6, 21.99], [-9.04, 8.9, 23.09], [3.83, 11.97, 23.54], [-2.06, 6.05, 23.3], [-3.9, 5.91, 23.46], [-1.79, 7.87, 23.61], [-1.75, 4.23, 23.61], [0.31, 2.16, 23.49], [-2.82, 2.57, 49.19], [2.27, 13.03, 48.13], [1.42, 9.94, 47.4], [4.7, 8.61, 47.22], [-3.55, 4.13, 46.42], [-0.39, 2.7, 46.12], [-0.84, 6.38, 45.92], [4.18, 10.37, 45.58], [1.98, 4.63, 44.87], [1.51, 12.02, 44.45], [2.75, 7.73, 44.3], [-0.41, 9.03, 44.07], [0.25, 4.95, 43.12], [-2.92, 6.24, 42.94], [-2.43, 2.68, 42.64], [0.12, 7.33, 42.34], [2.42, 12.99, 41.5], [2.87, 5.64, 41.2], [1.67, 9.84, 40.9], [4.83, 8.57, 40.74], [-3.48, 4.1, 39.77], [-0.3, 2.8, 39.62], [-0.79, 6.36, 39.32], [4.3, 10.29, 39.02], [2.01, 4.63, 38.17], [1.55, 11.97, 37.88], [2.75, 7.77, 37.58], [-0.39, 9.05, 37.42], [0.25, 4.95, 36.46], [-2.92, 6.24, 36.3], [-2.43, 2.68, 35.99], [0.12, 7.33, 35.7], [2.42, 12.99, 34.86], [2.87, 5.64, 34.55], [1.67, 9.84, 34.25], [4.83, 8.57, 34.09], [-3.48, 4.1, 33.12], [-0.3, 2.8, 32.97], [-0.79, 6.36, 32.67], [4.3, 10.29, 32.37], [2.01, 4.63, 31.53], [1.55, 11.97, 31.23], [2.83, 7.63, 30.76], [-0.4, 9.08, 30.76], [0.33, 5.12, 29.77], [-2.88, 6.42, 29.37], [-2.3, 2.88, 29.35], [0.13, 7.45, 28.98], [2.37, 13.27, 28.17], [1.87, 6.95, 25.95], [1.88, 10.11, 28.5], [4.72, 8.54, 27.89], [-3.79, 3.78, 26.42], [-0.81, 2.74, 25.72], [3.85, 9.89, 26.04], [0.88, 11.29, 25.41], [-7.6, 6.85, 49.19], [7.05, 8.75, 48.13], [-3.36, 14.22, 47.4], [-0.08, 12.9, 47.22], [-8.33, 8.42, 46.42], [-5.16, 6.99, 46.12], [-5.61, 10.67, 45.92], [-0.6, 14.65, 45.58], [-2.79, 8.92, 44.87], [6.29, 7.73, 44.45], [-2.03, 12.01, 44.3], [-5.19, 13.32, 44.07], [-4.53, 9.23, 43.12], [-7.7, 10.53, 42.94], [-7.21, 6.96, 42.64], [-4.65, 11.62, 42.34], [7.19, 8.7, 41.5], [-1.91, 9.93, 41.2], [-3.11, 14.12, 40.9], [0.05, 12.85, 40.74], [-8.26, 8.38, 39.77], [-5.08, 7.09, 39.62], [-5.57, 10.65, 39.32], [-0.47, 14.57, 39.02], [-2.77, 8.92, 38.17], [6.33, 7.68, 37.88], [-2.03, 12.06, 37.58], [-5.17, 13.34, 37.42], [-4.53, 9.23, 36.46], [-7.7, 10.53, 36.3], [-7.21, 6.96, 35.99], [-4.65, 11.62, 35.7], [7.19, 8.7, 34.86], [-1.91, 9.93, 34.55], [-3.11, 14.12, 34.25], [0.05, 12.85, 34.09], [-8.26, 8.38, 33.12], [-5.08, 7.09, 32.97], [-5.57, 10.65, 32.67], [-0.47, 14.57, 32.37], [-2.77, 8.92, 31.53], [6.33, 7.68, 31.23], [-1.95, 12.05, 30.99], [-5.13, 13.3, 30.91], [-4.51, 9.29, 29.85], [1.96, 2.45, 28.79], [-7.18, 7.26, 29.41], [-4.56, 11.64, 29.18], [7.13, 8.89, 28.37], [-2.05, 9.99, 27.82], [-3.38, 14.25, 28.01], [-0.05, 12.97, 27.96], [-8.49, 8.37, 26.61], [-5.33, 7.01, 25.45], [-0.81, 14.49, 26.15], [6.06, 7.53, 24.92]], "relaxed_positions_A": [[2.28, 8.85, 7.18], [-1.89, 12.01, 7.07], [-0.19, 14.59, 7.08], [-2.04, 14.31, 6.95], [-7.63, 7.83, 6.84], [0.07, 12.75, 6.81], [2.22, 10.71, 6.92], [-0.9, 8.57, 8.46], [0.98, 11.62, 8.48], [-4.81, 6.09, 8.56], [-6.7, 6.1, 8.63], [-4.71, 8.07, 8.45], [-2.94, 12.71, 8.8], [-0.91, 10.57, 8.48], [1.93, 8.55, 10.23], [-1.91, 11.54, 10.24], [-0.01, 14.63, 10.24], [-1.91, 14.75, 10.22], [-7.6, 8.07, 10.18], [-0.03, 12.67, 10.21], [1.89, 10.51, 10.21], [-0.96, 8.58, 11.87], [0.96, 11.61, 11.87], [-4.78, 6.06, 11.87], [-6.69, 6.07, 11.87], [-4.78, 8.02, 11.87], [-2.87, 12.68, 11.87], [-0.96, 10.55, 11.87], [1.91, 8.58, 13.52], [-1.91, 11.61, 13.52], [0.0, 14.63, 13.52], [-1.91, 14.65, 13.52], [-7.64, 8.02, 13.52], [0.0, 12.68, 13.52], [1.91, 10.55, 13.52], [-0.96, 8.58, 15.18], [0.96, 11.61, 15.18], [-4.78, 6.06, 15.18], [-6.69, 6.07, 15.18], [-4.78, 8.02, 15.18], [-2.87, 12.68, 15.18], [-0.96, 10.55, 15.18], [1.91, 8.58, 16.83], [-1.91, 11.61, 16.83], [0.0, 14.63, 16.83], [-1.91, 14.65, 16.83], [-7.64, 8.02, 16.83], [0.0, 12.68, 16.83], [1.91, 10.55, 16.83], [-0.96, 8.58, 18.49], [0.96, 11.61, 18.49], [-4.78, 6.06, 18.49], [-6.69, 6.07, 18.49], [-4.78, 8.02, 18.49], [-2.87, 12.68, 18.49], [-0.96, 10.55, 18.49], [1.94, 8.58, 20.11], [-1.91, 11.53, 20.1], [0.03, 14.63, 20.16], [-1.89, 14.76, 20.12], [-7.59, 8.05, 20.18], [-0.03, 12.67, 20.14], [1.91, 10.54, 20.13], [-0.87, 8.58, 21.86], [0.98, 11.64, 21.81], [-4.8, 6.07, 21.83], [-6.69, 6.03, 21.8], [-4.69, 8.09, 21.86], [-2.96, 12.71, 21.54], [-0.95, 10.56, 21.84], [2.33, 8.8, 23.1], [-1.94, 12.0, 23.25], [-0.17, 14.55, 23.53], [-2.04, 14.32, 23.35], [-7.47, 7.84, 23.49], [0.03, 12.65, 23.48], [2.08, 10.6, 23.31], [-3.46, 8.85, 7.18], [1.93, 3.44, 7.07], [3.63, 6.02, 7.08], [1.78, 5.73, 6.95], [3.84, 7.83, 6.84], [-5.67, 12.75, 6.81], [-3.51, 10.71, 6.92], [-6.64, 8.57, 8.46], [-4.75, 11.62, 8.48], [-2.9, 14.66, 8.56], [4.77, 6.1, 8.63], [6.76, 8.07, 8.45], [0.88, 4.14, 8.8], [-6.64, 10.57, 8.48], [-3.8, 8.55, 10.23], [1.91, 2.96, 10.24], [3.82, 6.05, 10.24], [1.92, 6.18, 10.22], [3.87, 8.07, 10.18], [-5.77, 12.67, 10.21], [-3.84, 10.51, 10.21], [-6.69, 8.58, 11.87], [-4.78, 11.61, 11.87], [-2.87, 14.63, 11.87], [4.78, 6.07, 11.87], [6.69, 8.02, 11.87], [0.96, 4.11, 11.87], [-6.69, 10.55, 11.87], [-3.82, 8.58, 13.52], [1.91, 3.03, 13.52], [3.82, 6.06, 13.52], [1.91, 6.07, 13.52], [3.82, 8.02, 13.52], [-5.73, 12.68, 13.52], [-3.82, 10.55, 13.52], [-6.69, 8.58, 15.18], [-4.78, 11.61, 15.18], [-2.87, 14.63, 15.18], [4.78, 6.07, 15.18], [6.69, 8.02, 15.18], [0.96, 4.11, 15.18], [-6.69, 10.55, 15.18], [-3.82, 8.58, 16.83], [1.91, 3.03, 16.83], [3.82, 6.06, 16.83], [1.91, 6.07, 16.83], [3.82, 8.02, 16.83], [-5.73, 12.68, 16.83], [-3.82, 10.55, 16.83], [-6.69, 8.58, 18.49], [-4.78, 11.61, 18.49], [-2.87, 14.63, 18.49], [4.78, 6.07, 18.49], [6.69, 8.02, 18.49], [0.96, 4.11, 18.49], [-6.69, 10.55, 18.49], [-3.8, 8.56, 20.1], [1.9, 2.97, 20.11], [3.81, 6.05, 20.09], [1.92, 6.15, 20.13], [3.87, 8.08, 20.19], [-5.77, 12.66, 20.16], [-3.85, 10.51, 20.13], [-6.61, 8.56, 21.85], [-4.76, 11.57, 21.84], [-2.86, 14.67, 21.74], [4.8, 6.11, 21.68], [6.81, 8.08, 21.99], [0.91, 4.13, 21.61], [-6.66, 10.57, 21.87], [-3.37, 8.83, 23.07], [1.96, 3.37, 23.3], [3.62, 5.95, 23.14], [1.78, 5.77, 23.45], [3.85, 7.74, 23.53], [-5.64, 12.74, 23.52], [-3.54, 10.67, 23.45], [-9.19, 8.85, 7.18], [-3.8, 3.44, 7.07], [-2.1, 6.02, 7.08], [-3.95, 5.73, 6.95], [-1.9, 7.83, 6.84], [-1.84, 4.18, 6.81], [0.31, 2.14, 6.92], [4.83, 8.57, 8.46], [-0.93, 3.05, 8.48], [0.92, 6.09, 8.56], [-0.96, 6.1, 8.63], [1.03, 8.07, 8.45], [2.79, 12.71, 8.8], [4.82, 10.57, 8.48], [-1.89, 17.13, 10.23], [3.82, 11.54, 10.24], [-1.92, 6.05, 10.24], [-3.82, 6.18, 10.22], [-1.86, 8.07, 10.18], [-1.95, 4.1, 10.21], [-0.02, 1.94, 10.21], [4.78, 8.58, 11.87], [-0.96, 3.03, 11.87], [0.96, 6.06, 11.87], [-0.96, 6.07, 11.87], [0.96, 8.02, 11.87], [2.87, 12.68, 11.87], [4.78, 10.55, 11.87], [0.0, 0.01, 13.52], [3.82, 11.61, 13.52], [-1.91, 6.06, 13.52], [-3.82, 6.07, 13.52], [-1.91, 8.02, 13.52], [-1.91, 4.11, 13.52], [0.0, 1.97, 13.52], [4.78, 8.58, 15.18], [-0.96, 3.03, 15.18], [0.96, 6.06, 15.18], [-0.96, 6.07, 15.18], [0.96, 8.02, 15.18], [2.87, 12.68, 15.18], [4.78, 10.55, 15.18], [0.0, 0.01, 16.83], [3.82, 11.61, 16.83], [-1.91, 6.06, 16.83], [-3.82, 6.07, 16.83], [-1.91, 8.02, 16.83], [-1.91, 4.11, 16.83], [0.0, 1.97, 16.83], [4.78, 8.58, 18.49], [-0.96, 3.03, 18.49], [0.96, 6.06, 18.49], [-0.96, 6.07, 18.49], [0.96, 8.02, 18.49], [2.87, 12.68, 18.49], [4.78, 10.55, 18.49], [-9.52, 8.56, 20.15], [3.84, 11.56, 20.17], [-1.93, 6.05, 20.11], [-3.83, 6.14, 20.14], [-1.87, 8.06, 20.17], [-1.93, 4.1, 20.16], [-0.03, 1.95, 20.17], [4.89, 8.61, 21.84], [-0.96, 3.07, 21.88], [0.91, 6.07, 21.79], [-0.97, 6.12, 21.72], [1.04, 8.02, 21.87], [2.9, 12.69, 21.75], [4.81, 10.58, 21.96], [-9.07, 8.84, 23.35], [3.82, 11.93, 23.57], [-2.08, 6.05, 23.29], [-3.92, 5.98, 23.46], [-1.79, 7.88, 23.57], [-1.79, 4.24, 23.56], [0.28, 2.15, 23.48], [-2.83, 2.62, 49.15], [2.25, 13.08, 48.09], [1.4, 9.98, 47.36], [4.69, 8.66, 47.19], [-3.56, 4.18, 46.38], [-0.4, 2.75, 46.08], [-0.85, 6.43, 45.88], [4.16, 10.42, 45.54], [1.97, 4.68, 44.83], [1.5, 12.07, 44.41], [2.73, 7.78, 44.27], [-0.42, 9.08, 44.03], [0.24, 5.0, 43.08], [-2.93, 6.29, 42.9], [-2.45, 2.73, 42.6], [0.11, 7.38, 42.31], [2.4, 13.03, 41.46], [2.85, 5.69, 41.16], [1.66, 9.89, 40.86], [4.81, 8.62, 40.7], [-3.5, 4.14, 39.73], [-0.32, 2.85, 39.58], [-0.8, 6.41, 39.28], [4.29, 10.34, 38.98], [1.99, 4.68, 38.14], [1.54, 12.02, 37.84], [2.74, 7.82, 37.54], [-0.4, 9.1, 37.38], [0.24, 5.0, 36.42], [-2.93, 6.29, 36.26], [-2.45, 2.73, 35.96], [0.11, 7.38, 35.66], [2.4, 13.03, 34.82], [2.85, 5.69, 34.51], [1.66, 9.89, 34.22], [4.81, 8.62, 34.05], [-3.5, 4.14, 33.09], [-0.32, 2.85, 32.93], [-0.8, 6.41, 32.63], [4.29, 10.34, 32.34], [1.99, 4.68, 31.49], [1.54, 12.02, 31.19], [2.84, 7.67, 30.75], [-0.42, 9.13, 30.69], [0.34, 5.15, 29.68], [-2.87, 6.44, 29.41], [-2.29, 2.89, 29.34], [0.14, 7.5, 28.92], [2.38, 13.32, 28.1], [1.92, 6.8, 26.13], [1.9, 10.16, 28.51], [4.69, 8.51, 27.85], [-3.81, 3.75, 26.36], [-0.8, 2.79, 25.73], [3.82, 9.84, 25.99], [0.84, 11.23, 25.41], [-7.61, 6.9, 49.15], [7.03, 8.8, 48.09], [-3.38, 14.27, 47.36], [-0.09, 12.95, 47.19], [-8.34, 8.47, 46.38], [-5.18, 7.04, 46.08], [-5.63, 10.72, 45.88], [-0.61, 14.7, 45.54], [-2.81, 8.97, 44.83], [6.27, 7.78, 44.41], [-2.05, 12.06, 44.27], [-5.2, 13.37, 44.03], [-4.54, 9.28, 43.08], [-7.71, 10.58, 42.9], [-7.23, 7.01, 42.6], [-4.67, 11.66, 42.31], [7.18, 8.75, 41.46], [-1.93, 9.98, 41.16], [-3.12, 14.17, 40.86], [0.03, 12.9, 40.7], [-8.27, 8.43, 39.73], [-5.09, 7.14, 39.58], [-5.58, 10.7, 39.28], [-0.49, 14.62, 38.98], [-2.78, 8.97, 38.14], [6.32, 7.73, 37.84], [-2.04, 12.11, 37.54], [-5.18, 13.39, 37.38], [-4.54, 9.28, 36.42], [-7.71, 10.58, 36.26], [-7.23, 7.01, 35.96], [-4.67, 11.66, 35.66], [7.18, 8.75, 34.82], [-1.93, 9.98, 34.51], [-3.12, 14.17, 34.22], [0.03, 12.9, 34.05], [-8.27, 8.43, 33.09], [-5.09, 7.14, 32.93], [-5.58, 10.7, 32.63], [-0.49, 14.62, 32.34], [-2.78, 8.97, 31.49], [6.32, 7.73, 31.19], [-1.96, 12.1, 30.98], [-5.14, 13.33, 30.86], [-4.54, 9.31, 29.82], [1.92, 2.41, 28.93], [-7.21, 7.32, 29.37], [-4.59, 11.66, 29.13], [7.12, 8.91, 28.25], [-2.07, 10.01, 27.8], [-3.34, 14.26, 28.06], [-0.04, 13.01, 27.92], [-8.56, 8.39, 26.43], [-5.38, 7.13, 25.47], [-0.85, 14.44, 26.09], [5.95, 7.36, 24.99]], "largest_force_eV_per_A": 0.073}, "notes_on_the_results": {"warnings": ["KAs's bare levels, and so the dipole, are those of its partly filled plane, and may be far from a real surface's. So may the line-up, where the crystals hardly bond.", "In r²SCAN's narrower gaps the two crystals' bands overlap, so charge that passes between them may make the offsets too small.", "The joined cell has rearranged, moving an atom of K in KAs by 2.3 Å, and another search could end elsewhere."]}, "run_times": ["structure search with the learned potential PET-MAD and D3 (343 atoms): 1,136 s on 16 vCPUs (AMD EPYC).", "r²SCAN+rVV10 potentials and edges of a bulk crystal in our DFT code, 2 runs (7 to 16 atoms): 7 to 16 s each on 16 vCPUs (AMD EPYC, Intel Xeon).", "HSE06 band edges of a bulk crystal in our DFT code, 2 runs (7 to 16 atoms): 10 to 13 s each on 16 vCPUs (AMD EPYC).", "r²SCAN+rVV10 relaxation of a slab in our DFT code (343 atoms): 757 s on 60 vCPUs (Intel Xeon).", "r²SCAN+rVV10 single point of a slab in our DFT code (343 atoms): 428 s on 60 vCPUs (Intel Xeon).", "r²SCAN+rVV10 relaxation of a slab in our DFT code, 2 runs (112 to 231 atoms): 268 to 388 s each on 16 vCPUs (Intel Xeon).", "r²SCAN+rVV10 single point of a slab in our DFT code, 2 runs (112 to 231 atoms): 117 to 163 s each on 16 vCPUs (Intel Xeon)."]}